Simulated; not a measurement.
{"formula": "CaAs4", "space_group": "P4_12_12", "property": "effective masses", "method": {"name": "r²SCAN+rVV10 without spin–orbit coupling or phonons, as the bare bands' conductivity masses, averaged over each edge's carriers at 300 K", "program": "The DFT code and BoltzTraP2 26.3.1", "known_error": "In our tests against HSE06 with spin–orbit coupling, r²SCAN's mean masses were 8% off for the electrons of 12 semiconductors and 13% off for the holes of nine, which were mostly too light."}, "notes": ["A carrier's mass is the harmonic mean over directions.", "The distance to the next band is the least at one k-point, among the states within 0.1 eV of the edge.", "Coordinates of k are in the reciprocal axes of the conventional cell.", "The remaining notes are on the crystal's structure and ground state.", "The gap in r²SCAN+rVV10 is typically 20 to 30% too narrow, by our tests."], "caution": "Some of these results are doubtful; see the notes after them.", "structure": {"cell": {"a": 5.671, "c": 16.673}, "sites": [["Ca", "4a", 0.208, 0.208, 0], ["As", "8b", 0.0045, 0.0916, 0.6237], ["As", "8b", 0.0852, 0.6796, 0.7994]], "relaxed_in": "r²SCAN+rVV10", "starting_structure": "a guess, made by putting other elements into another crystal's structure, and relaxing or resizing it with learned potentials"}, "values": {"electron_mass_mₑ": 0.75, "electron_masses_by_direction_mₑ": {"in the ab plane": 0.8, "along c": 0.67}, "electron_density_of_states_mass_mₑ": 1.9, "effective_density_of_conduction_states_at_300_K_per_cm3": 6.4e+19, "conduction_bottom_at": "near k = (0.11, 0.11, 0.06)", "distance_to_the_next_conduction_band_eV": 0.16, "hole_mass_mₑ": 2.2, "hole_masses_by_direction_mₑ": {"in the ab plane": 1.9, "along c": 3.6}, "hole_density_of_states_mass_mₑ": 4.1, "effective_density_of_valence_states_at_300_K_per_cm3": 2.1e+20, "valence_top_at": "Γ", "distance_to_the_next_valence_band_eV": 0.0}, "ground_state": {"method": "r²SCAN+rVV10", "program": "dft", "energy_above_hull_meV_per_atom": 47, "magnetic_order": "none"}, "notes_on_the_results": {"notes": ["HSE06 puts the valence top near k = (0.33, 0.33, 0), so the holes' masses may differ from these."]}, "run_times": {"this_property": ["r²SCAN+rVV10 single point with band energies, 6 runs (20 atoms, 16 k-points): from 13 s (bands at 18 k-points) to 2.8 min (bands at 320 k-points) on 16 vCPUs (AMD EPYC), summing to 9.5 min.", "r²SCAN+rVV10 single point with band energies (20 atoms, 16 k-points, bands at 1 k-point): 16 s on 4 vCPUs (AMD EPYC).", "BoltzTraP2, band interpolation and Boltzmann transport (20 atoms, 13 bands, 587 irreducible k-points): 10 s on 4 vCPUs (AMD EPYC).", "Together these used 2.6 vCPU-hours."]}}